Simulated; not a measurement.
{"series": "OH replaced by Cl, on a rearranged form of amorphous Ta₂O₅ with OH", "what_changes": "the coverage", "about": "These values are gathered from the members' own records, and the series may have further members that aren't given here. A pair of members is compared in the methods that have both. The methods disagree on it if two put it in opposite orders, each by more than any stated margin, and it's otherwise too close to tell if one is within that margin. Signs are counted likewise. A percentage is null where the mean size is within the margin. Agreement between methods doesn't show that they're right.", "quantities": [{"quantity": "the mean energy of OH(surface) + HCl(g) → Cl(surface) + H₂O(g), in eV", "methods_and_checks": ["r²SCAN+rVV10, on the lowest structures that a search on learned potentials and DFT's relaxations found. A mean or a change counts from the starting surface. RPBE, rev-vdW-DF2 and HSE06 are single points on the r²SCAN+rVV10 structures and lattice, and of those only rev-vdW-DF2 has dispersion. The cell keeps the untreated lattice, so a modified layer can be strained. Energies have no zero-point, thermal or spin–orbit terms, and none is a barrier. These values haven't been checked against measurements. The starting surface is a rearranged form, which a search with nothing added found below the surface as it was first made."], "members": [{"member": "0.8 per nm²", "note": "The added atoms lie on the surface, and break none of its back bonds.", "r²SCAN+rVV10": -0.26, "RPBE": -0.25, "rev-vdW-DF2": -0.24, "HSE06": -0.27}, {"member": "1.6 per nm²", "note": "The added atoms lie on the surface, and break none of its back bonds.", "r²SCAN+rVV10": -0.24, "RPBE": -0.24, "rev-vdW-DF2": -0.23, "HSE06": -0.25}, {"member": "2.4 per nm²", "note": "The added atoms lie on the surface, and break none of its back bonds.", "r²SCAN+rVV10": -0.17, "RPBE": -0.18, "rev-vdW-DF2": -0.17, "HSE06": -0.18}, {"member": "3.1 per nm²", "note": "Back bonds broken in the cell, besides those of the atoms that were exchanged: 0. Added atoms that lie beneath a neighbour: 1.", "r²SCAN+rVV10": -0.13, "RPBE": -0.07, "rev-vdW-DF2": -0.12, "HSE06": -0.11}], "agreement": {"margin": 0.03, "all methods": {"on_each_member's_sign": {"agree": 4, "disagree": 0}, "on_each_pair's_order": {"agree": 5, "disagree": 0, "too_close_to_tell": 1}}, "RPBE against r²SCAN+rVV10": {"on_each_member's_sign": {"agree": 4, "disagree": 0}, "on_each_pair's_order": {"agree": 5, "disagree": 0, "too_close_to_tell": 1}, "mean_difference": 0.015, "mean_absolute_difference_as_percent_of_the_mean_size": 10.0, "mean_absolute_difference_in_changes_between_members_as_percent_of_their_mean_size": 47.8}, "rev-vdW-DF2 against r²SCAN+rVV10": {"on_each_member's_sign": {"agree": 4, "disagree": 0}, "on_each_pair's_order": {"agree": 5, "disagree": 0, "too_close_to_tell": 1}, "mean_difference": 0.01, "mean_absolute_difference_as_percent_of_the_mean_size": 5.0, "mean_absolute_difference_in_changes_between_members_as_percent_of_their_mean_size": 13.0}, "HSE06 against r²SCAN+rVV10": {"on_each_member's_sign": {"agree": 4, "disagree": 0}, "on_each_pair's_order": {"agree": 5, "disagree": 0, "too_close_to_tell": 1}, "mean_difference": -0.0025, "mean_absolute_difference_as_percent_of_the_mean_size": 6.2, "mean_absolute_difference_in_changes_between_members_as_percent_of_their_mean_size": 19.6}}}, {"quantity": "the rise of the vacuum level over the slab's inside, in eV", "methods_and_checks": [{"for": ["0.8 per nm²", "1.6 per nm²", "2.4 per nm²"], "about": "r²SCAN+rVV10, on the lowest structures that a search on learned potentials and DFT's relaxations found. A mean or a change counts from the starting surface. RPBE, rev-vdW-DF2 and HSE06 are single points on the r²SCAN+rVV10 structures and lattice, and of those only rev-vdW-DF2 has dispersion. The cell keeps the untreated lattice, so a modified layer can be strained. Energies have no zero-point, thermal or spin–orbit terms, and none is a barrier. These values haven't been checked against measurements. The starting surface is a rearranged form, which a search with nothing added found below the surface as it was first made."}, {"for": ["3.1 per nm²"], "about": "r²SCAN+rVV10, on the lowest structures that a search on learned potentials and DFT's relaxations found. A mean or a change counts from the starting surface. RPBE, rev-vdW-DF2 and HSE06 are single points on the r²SCAN+rVV10 structures and lattice, and of those only rev-vdW-DF2 has dispersion. The cell keeps the untreated lattice, so a modified layer can be strained. Energies have no zero-point, thermal or spin–orbit terms, and none is a barrier. These values haven't been checked against measurements. The starting surface is a rearranged form, which a search with nothing added found below the surface as it was first made. A rebuilt layer's shift of levels depends on the structure that its search ended in, which all the methods share. In 76 such layers a second search moved it by a mean 22% (0.24 eV) in r²SCAN+rVV10, and by up to 2 eV, with a change of sign. It moved 78 plain overlayers' shifts by a mean 4%, and seven of those by 0.05 to 0.5 eV."}], "members": [{"member": "0.8 per nm²", "r²SCAN+rVV10": -0.02, "RPBE": -0.01, "rev-vdW-DF2": -0.02, "HSE06": -0.02}, {"member": "1.6 per nm²", "r²SCAN+rVV10": 0.43, "RPBE": 0.44, "rev-vdW-DF2": 0.41, "HSE06": 0.42}, {"member": "2.4 per nm²", "r²SCAN+rVV10": 0.95, "RPBE": 0.95, "rev-vdW-DF2": 0.91, "HSE06": 0.94}, {"member": "3.1 per nm²", "r²SCAN+rVV10": 0.94, "RPBE": 0.94, "rev-vdW-DF2": 0.9, "HSE06": 0.92}], "agreement": {"margin": 0.03, "all methods": {"on_each_member's_sign": {"agree": 3, "disagree": 0, "too_close_to_tell": 1}, "on_each_pair's_order": {"agree": 5, "disagree": 0, "too_close_to_tell": 1}}, "RPBE against r²SCAN+rVV10": {"on_each_member's_sign": {"agree": 3, "disagree": 0, "too_close_to_tell": 1}, "on_each_pair's_order": {"agree": 5, "disagree": 0, "too_close_to_tell": 1}, "mean_difference": 0.005, "mean_absolute_difference_as_percent_of_the_mean_size": 0.9, "mean_absolute_difference_in_changes_between_members_as_percent_of_their_mean_size": 1.2}, "rev-vdW-DF2 against r²SCAN+rVV10": {"on_each_member's_sign": {"agree": 3, "disagree": 0, "too_close_to_tell": 1}, "on_each_pair's_order": {"agree": 5, "disagree": 0, "too_close_to_tell": 1}, "mean_difference": -0.025, "mean_absolute_difference_as_percent_of_the_mean_size": 4.3, "mean_absolute_difference_in_changes_between_members_as_percent_of_their_mean_size": 4.1}, "HSE06 against r²SCAN+rVV10": {"on_each_member's_sign": {"agree": 3, "disagree": 0, "too_close_to_tell": 1}, "on_each_pair's_order": {"agree": 5, "disagree": 0, "too_close_to_tell": 1}, "mean_difference": -0.01, "mean_absolute_difference_as_percent_of_the_mean_size": 1.7, "mean_absolute_difference_in_changes_between_members_as_percent_of_their_mean_size": 1.8}}}]}